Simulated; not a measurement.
{"formula": "Y3Sc3RhSi2", "space_group": "Amm2", "property": "magnetic ground state among collinear orders", "method": {"name": "r²SCAN", "program": "dft", "known_error": "On metals with no moment on V to Ni or in an f shell in our tests, it told rightly whether a magnet has a net moment or is an antiferromagnet in 4 of 7, gave moments to 7 of 18 that have no magnetic order, and made weak magnets' moments several times too large. Its competing phases and elements may have used any of our builds. Put on one zero, their energies agreed within 0.13 meV per atom in nine of ten, but about one magnetic run in fifty ended in another state."}, "notes": ["The moments are spins alone, and a site's is that within a sphere whose radius is about 0.4 of its atom's shortest bond.", "A label such as Y2 counts that element's sites, in the structure's order.", "r²SCAN can give a metal moments that are too large, or that the real one lacks, and can choose the wrong order."], "caution": "Some of these results are doubtful; see the notes after them.", "values": {"magnetic_order": "antiferromagnetic", "kind_of_order_is_decided_in_this_method": false, "net_moment_μB_per_formula_unit": 0.0, "site_moments_μB": {"Y2": [0.21, -0.21], "Sc2": [0.17, -0.17]}, "list_of_orders": [{"order": "the ground state's order (spins opposed in all of the Sc–Sc pairs at 3.17 Å, none at 4.17 Å and none at 5.02 Å)", "energy_meV_per_magnetic_atom": -2.0}, {"order": "parallel spins (0.1 μB on Y)", "energy_meV_per_magnetic_atom": 0}, {"order": "spins opposed in all of the Sc–Sc pairs at 4.17 Å (no moment on Y and 0.2 μB on only 1/3 of the Sc)", "energy_meV_per_magnetic_atom": 9.2}, {"order": "spins opposed in none of the Sc–Sc pairs at 3.17 Å, none at 4.17 Å and 2/3 at 5.02 Å (0.1 μB on Y)", "energy_meV_per_magnetic_atom": 11.5}]}, "structure": {"cell": {"a": 4.169, "b": 13.013, "c": 7.506}, "sites": [["Y", "2a", 0, 0, 0], ["Y", "4d", 0, 0.2068, 0.379], ["Sc", "2b", 0.5, 0, 0.3489], ["Sc", "4e", 0.5, 0.1241, 0.7036], ["Rh", "2a", 0, 0, 0.604], ["Si", "4e", 0.5, 0.1649, 0.0853]], "relaxed_in": "r²SCAN", "starting_structure": "a guess, made by putting other elements into another crystal's structure, and relaxing or resizing it with learned potentials"}, "ground_state": {"method": "r²SCAN", "program": "dft", "energy_above_hull_meV_per_atom": 11}, "notes_on_the_results": {"notes": ["By their coarse meshes of k-points, the list's energies can be several meV off.", "The crystal's relaxation began in space group P-62m with 9 atoms in the primitive cell, and didn't keep that symmetry.", "The magnetic order is undecided, since the lowest states are too close to rank with confidence. One of them has a net moment of 1.7 μB per formula unit, and the values are for another. Spins are opposed in all of the Sc2–Sc2 pairs at 3.23 Å and in none of the Sc2–Y2 pairs at 3.30 Å.", "This is the lowest state found from ten collinear starts. The list's distances and energies, per magnetic atom, are from rougher runs with fewer k-points, on the structure to which parallel spins first relaxed. With the two compared states relaxed and with the full k-points, this state lies 2.7 meV per magnetic atom below parallel spins. The list leaves out further states, from +12.4 up. The atoms that count as magnetic here are 2/3 of the Y and 2/3 of the Sc.", "This order ends lower than in the list, after a relaxation that shifts atoms by up to 0.12 Å.", "Parallel spins gain 11.5 meV per magnetic atom when they are relaxed from this order's own structure. The comparison of the orders is with that state, on a finer k-mesh than the other final runs', on whose own mesh it lies 2.6 meV per magnetic atom above this one."]}}